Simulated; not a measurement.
{"series": "Core-level shifts of the host's atoms around a guest on a site of O next to Zr on a site of La in hexagonal La₂O₃", "what_changes": "the guest and the charge, and with them at times the shape or the kind of site", "about": "These values are gathered from the members' own records, and the series may have further members that aren't given here. A pair of members is compared in the methods that have both. The methods disagree on it if two put it in opposite orders, each by more than any stated margin, and it's otherwise too close to tell if one is within that margin. Signs are counted likewise. A percentage is null where the mean size is within the margin. Agreement between methods doesn't show that they're right.", "quantities": [{"quantity": "the O 1s shift of any O that is bonded to H, or else of the defect's own O, or else of the one whose bonds it changes most, or if our count of bonds finds none, of the one within 5.5 Å that has the largest initial-state shift, against its own site in the perfect crystal (or, if it's on none, the mean of the sites), in eV", "methods_and_checks": ["Each is a ΔSCF shift in VASP, with a whole core hole, on r²SCAN's structure in a cell of 120 sites, and is positive for a higher binding energy. A small v is a vacancy. This method missed its lab check: r²SCAN's shifts of hosts' atoms were a mean 56% off those measured for the same bonds at surfaces, at interfaces and in films, mostly too large at charged defects and too small at neutral ones, and its shifts of guests were 89% off. That of Si–H in silicon had the wrong sign, and no metal's line was checked."], "members": [{"member": "F_O–Zr_La(+2)", "note": "The O is on or near a site of its own, 2.2 Å from the nearest part of the defect, and has 1 Zr at 2.17 Å, 4 La at 2.70 to 2.88 Å and 2 O at 2.76 to 2.80 Å. The site of O that holds F is of kind 1 of 2, which has 6 La at 2.73 Å in the perfect crystal.", "r²SCAN": 0.52, "HSE06": 0.55, "PBEsol": 0.47}, {"member": "F_O–Zr_La(0)", "note": "The O is on or near a site of its own, 2.1 Å from the nearest part of the defect, and has 1 Zr at 2.13 Å and 4 La at 2.72 to 2.77 Å. The site of O that holds F is of kind 1 of 2, which has 6 La at 2.73 Å in the perfect crystal.", "r²SCAN": 0.45, "HSE06": 0.42, "PBEsol": 0.45}, {"member": "N_O–Zr_La(-2)", "note": "The O is on or near a site of its own, 2.4 Å from the nearest part of the defect, and has 3 La at 2.40 to 2.56 Å and 1 Zr at 2.41 Å. The site of O that holds N is of kind 1 of 2, which has 6 La at 2.73 Å in the perfect crystal.", "r²SCAN": -0.47, "HSE06": -0.51, "PBEsol": -0.44}, {"member": "N_O–Zr_La(0)", "note": "The O is on or near a site of its own, 2.0 Å from the nearest part of the defect, and has 1 Zr at 2.05 Å and 3 La at 2.46 to 2.61 Å. The site of O that holds N is of kind 2 of 2, which has 4 La at 2.37 to 2.45 Å in the perfect crystal.", "r²SCAN": 0.44, "HSE06": 0.47, "PBEsol": 0.4}], "agreement": {"margin": 0.1, "all methods": {"on_each_member's_sign": {"agree": 4, "disagree": 0}, "on_each_pair's_order": {"agree": 3, "disagree": 0, "too_close_to_tell": 3}}, "HSE06 against r²SCAN": {"on_each_member's_sign": {"agree": 4, "disagree": 0}, "on_each_pair's_order": {"agree": 3, "disagree": 0, "too_close_to_tell": 3}, "mean_difference": -0.0025, "mean_absolute_difference_as_percent_of_the_mean_size": 6.9, "mean_absolute_difference_in_changes_between_members_as_percent_of_their_mean_size": 9.1}, "PBEsol against r²SCAN": {"on_each_member's_sign": {"agree": 4, "disagree": 0}, "on_each_pair's_order": {"agree": 3, "disagree": 0, "too_close_to_tell": 3}, "mean_difference": -0.015, "mean_absolute_difference_as_percent_of_the_mean_size": 6.4, "mean_absolute_difference_in_changes_between_members_as_percent_of_their_mean_size": 9.4}}}]}